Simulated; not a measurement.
{"material": "Cmc2₁ Ge₂ON₂(110) on P-3m1 La₂O₃(01-11)", "family": "junctions of semiconductors and insulators", "design": {"substrate": "La2O3", "film": "Ge2ON2", "fit": 1}, "method": "One abrupt interface between two stoichiometric slabs in vacuum, at 0 K, with the film strained to the substrate. Indices are on the axes of each space group's standard setting. Each crystal was relaxed beforehand in r²SCAN+rVV10 in VASP. The learned potential PET-MAD ranked its faces and endings, and with D3 chose the arrangement, and but for magnetic metals and some other magnets set the film's thinning and inner displacements and each slab's far face, which DFT holds as they are. r²SCAN+rVV10 in our DFT code (PAW, 480 eV, dipole correction) relaxed up to 6 Å on each side of the interface, and the same atoms of each slab alone, for up to three pairs of endings. The values are those of the pair with the highest work of separation less the cost of its two cuts, which is the potential's less what the bare slabs gain in DFT. Band edges are those of the unstrained bulk crystals in HSE06, plus any spin–orbit shift from r²SCAN in VASP, lined up by the atoms' potentials in each slab's middle, and followed to the interface along any field there.", "check_against_measurements": {"summary": "The valence offsets were compared with published measurements on 103 pairs, whatever face was measured, and the conduction offsets on 40, many of them derived from measured gaps. They were 0.91 and 0.93 eV off (root mean square). Half of the valence offsets were within 0.38 eV, but 19 missed by over 1 eV, and the worst by 3.9 eV. Sorted afterwards, those with a face that is said to be made neutral by a partly filled plane, or with a warning of a field, did no better than predicting no change, and those with a gap of over 6 eV were about 1.2 eV off. The work and the dipole are unchecked. About a fifth of the library was added after this comparison: most of its magnets, ordered alloys and semimetals, every crystal of over 24 atoms, and those with Pr, Nd or a noble gas.", "properties": {"valence offset": {"bar": "missed, with a mean error in a change of 0.92 eV, against a bar of 0.35 and 1.76 for predicting no change", "least_change_taken_as_resolved": "0.95 eV"}, "conduction offset": {"bar": "missed, with a mean error in a change of 0.70 eV, against a bar of 0.35 and 1.42 for predicting no change", "least_change_taken_as_resolved": "0.95 eV"}}}, "warnings": ["Nothing tests how far the two crystals would react in time, or whether this interface could be grown. Other faces, endings or oxygen contents can give very different values."], "substrate": {"formula": "La2O3", "space_group": "P-3m1", "lattice_lengths_A": [3.924, 3.924, 6.077], "face": "(01-11)", "cells_in_the_ending": 1, "outer_planes_before_relaxing": "O, LaO at 0.8 Å, La at 1.2 Å, O at 1.9 Å", "on_the_relaxed_bare_face": "each element's outermost atom lies at a depth of 0.0 Å for O and 0.6 Å for La", "hse06_gap_eV": 5.27, "r2scan_rvv10_gap_without_spin_orbit_coupling_eV": 4.18, "spin_orbit_coupling_included": true, "bare_ionisation_energy_eV": 5.93, "bare_electron_affinity_eV": 0.65}, "film": {"formula": "Ge2ON2", "space_group": "Cmc2_1", "lattice_lengths_A": [9.301, 5.747, 5.109], "face": "(110)", "cells_in_the_ending": 1, "outer_planes_before_relaxing": "GeN, O at 0.4 Å, GeN at 1.4 Å, GeN at 1.9 Å", "on_the_relaxed_bare_face": "each element's outermost atom lies at a depth of 0.0 Å for N, 0.4 Å for Ge and 0.4 Å for O", "note": "The lattice lengths are the unstrained crystal's, and the bare levels the strained film's.", "hse06_gap_eV": 4.46, "r2scan_rvv10_gap_without_spin_orbit_coupling_eV": 3.38, "spin_orbit_coupling_included": true, "bare_ionisation_energy_eV": 7.9, "bare_electron_affinity_eV": 3.45}, "fit": "3 cells of Ge₂ON₂(110) on 3 of La₂O₃(01-11), with [1-12] along [1-213], in 82.0 Å² and 225 atoms; the film is strained by +1.6% and −3.7% in the plane and +1.1% along its normal", "values": {"valence_offset_eV": 0.08, "conduction_offset_eV": -0.73, "work_of_separation_J_per_m2": 1.87, "shortest_distance_across_A": 1.79, "interface_dipole_eV": 2.06, "alignment": "between types I and II, as the two valence edges are nearly level"}, "standard_errors": {}, "definitions": {"valence_offset_eV": "The film's valence edge less the substrate's.", "conduction_offset_eV": "The film's conduction edge less the substrate's.", "work_of_separation_J_per_m2": "The energy to part the interface into two relaxed slabs, with the film still strained.", "shortest_distance_across_A": "The shortest distance between an atom of the substrate and one of the film.", "interface_dipole_eV": "How far joining raises the film's levels against the substrate's, from where a common vacuum level puts them."}, "search": ["the learned potential PET-MAD, with D3's dispersion, relaxed 32 placings, and has a work of separation of 1.91 J/m² for this one", "La₂O₃ ends, before relaxing and in one cell of its face, in O, LaO at 0.8 Å, La at 1.2 Å, O at 1.9 Å", "Ge₂ON₂ ends, before relaxing and in one cell of its face, in GeN, O at 0.4 Å, GeN at 1.4 Å, GeN at 1.9 Å"], "other_endings": [], "bonding": "shortest distance across 1.79 Å (Ge–O, the film's atom first); contacts within 1.17 times their covalent radii and 0.7 Å of both atoms' shortest: Ge–O 3.7 per nm² at 1.79–1.81 Å, N–La 4.9 per nm² at 2.55–3.06 Å, O–La 3.7 per nm² at 2.65–3.17 Å", "structure": {"cell_A": [[-1.962, 6.963, 0.0], [-11.772, 0.0, 0.0], [0.0, 0.0, 53.76]], "symbols": "O La O La O O La O La O O La O La O O La O La O O La O La O O La O La O O La O La O O La O La O O La O La O O La O La O O La O La O O La O La O O La O La O O La O La O O La O La O O La O La O O La O La O O La O La O O La O La O O La O La O O La O La O N Ge O N Ge Ge N O Ge N N Ge O N Ge Ge N O Ge N N Ge O N Ge Ge N O Ge N N Ge O N Ge Ge N O Ge N N Ge O N Ge Ge N O Ge N N Ge O N Ge Ge N O Ge N N Ge O N Ge Ge N O Ge N N Ge O N Ge Ge N O Ge N N Ge O N Ge Ge N O Ge N N Ge O N Ge Ge N O Ge N N Ge O N Ge Ge N O Ge N N Ge O N Ge Ge N O Ge N", "substrate_atoms": 105, "positions_from_the_learned_potential_A": [[-5.89, 5.97, 7.33], [-3.93, 4.84, 7.91], [-5.88, 2.83, 8.34], [-3.93, 1.05, 8.47], [-7.85, 6.9, 9.12], [-3.92, 4.35, 10.19], [-5.89, 3.18, 10.81], [-3.93, 1.31, 11.02], [-3.92, 6.43, 11.4], [-5.88, 5.31, 12.04], [-5.89, 2.65, 13.14], [-3.92, 1.53, 13.8], [-3.92, 6.63, 14.06], [-5.89, 4.78, 14.33], [-3.92, 3.65, 14.99], [-3.92, 0.99, 16.1], [-3.92, 6.83, 16.77], [-5.89, 4.98, 17.03], [-3.92, 3.12, 17.29], [-5.89, 1.99, 17.96], [-3.92, 6.3, 19.07], [-5.89, 5.17, 19.74], [-3.92, 3.32, 20.0], [-5.89, 1.46, 20.26], [-3.92, 0.34, 20.93], [-5.9, 4.68, 22.08], [-3.88, 3.56, 22.67], [-5.97, 1.72, 23.03], [-5.84, 6.78, 23.22], [-3.85, 5.68, 23.88], [-3.99, 2.94, 24.87], [-5.91, 1.65, 25.43], [-8.24, 0.48, 25.6], [-3.9, 5.13, 26.16], [-5.5, 3.46, 27.0], [-1.96, 5.97, 7.33], [-11.78, 4.84, 7.91], [-1.96, 2.83, 8.34], [-11.77, 1.05, 8.47], [-3.92, 6.9, 9.12], [-11.77, 4.35, 10.19], [-1.96, 3.18, 10.81], [-11.77, 1.31, 11.02], [-11.77, 6.43, 11.4], [-1.96, 5.31, 12.04], [-1.96, 2.65, 13.14], [-11.77, 1.53, 13.8], [-11.77, 6.63, 14.06], [-1.96, 4.78, 14.33], [-11.77, 3.65, 14.99], [-11.77, 0.99, 16.1], [-11.77, 6.83, 16.77], [-1.96, 4.98, 17.03], [-11.77, 3.12, 17.29], [-1.96, 1.99, 17.96], [-11.77, 6.3, 19.07], [-1.96, 5.17, 19.74], [-11.77, 3.32, 20.0], [-1.96, 1.46, 20.26], [-11.77, 0.34, 20.93], [-1.93, 4.7, 22.03], [-11.76, 3.51, 22.82], [-1.87, 1.72, 22.93], [-1.94, 6.86, 23.14], [-11.86, 5.66, 23.91], [-11.44, 2.93, 25.18], [-2.05, 2.07, 25.88], [-5.84, 6.96, 25.71], [-11.69, 5.35, 26.2], [-1.89, 4.28, 26.33], [-9.81, 5.97, 7.33], [-7.85, 4.84, 7.91], [-9.81, 2.83, 8.34], [-7.85, 1.05, 8.47], [-11.77, 6.9, 9.12], [-7.85, 4.35, 10.19], [-9.81, 3.18, 10.81], [-7.85, 1.31, 11.02], [-7.85, 6.43, 11.4], [-9.81, 5.31, 12.04], [-9.81, 2.65, 13.14], [-7.85, 1.53, 13.8], [-7.85, 6.63, 14.06], [-9.81, 4.78, 14.33], [-7.85, 3.65, 14.99], [-7.85, 0.99, 16.1], [-7.85, 6.83, 16.77], [-9.81, 4.98, 17.03], [-7.85, 3.12, 17.29], [-9.81, 1.99, 17.96], [-7.85, 6.3, 19.07], [-9.81, 5.17, 19.74], [-7.85, 3.32, 20.0], [-9.81, 1.46, 20.26], [-7.85, 0.34, 20.93], [-9.84, 4.7, 22.08], [-7.91, 3.6, 22.78], [-9.79, 1.72, 22.74], [-9.91, 6.84, 23.22], [-7.86, 5.77, 24.0], [-7.73, 3.15, 25.14], [-9.62, 2.14, 26.3], [-0.52, 0.3, 26.56], [-7.29, 5.1, 26.27], [-9.54, 4.74, 26.82], [-9.55, 6.52, 46.43], [-8.91, 0.59, 46.04], [-8.76, 2.31, 46.01], [-10.32, 0.03, 45.13], [-9.26, 5.61, 44.92], [-7.76, 2.92, 44.65], [-10.68, 4.53, 44.4], [-9.03, 6.61, 43.46], [-5.92, 0.92, 43.13], [-8.73, 2.73, 43.12], [-6.43, 1.58, 41.5], [-7.89, 2.67, 41.49], [-11.98, 6.63, 41.09], [-9.08, 2.11, 40.22], [-6.04, 0.71, 39.95], [-9.16, 0.36, 39.73], [-9.45, 6.66, 39.47], [-5.86, 1.8, 38.59], [-9.27, 5.37, 38.19], [-10.14, 0.2, 38.19], [-9.84, 5.98, 36.56], [-9.33, 0.11, 36.55], [-8.85, 1.74, 36.15], [-12.48, 6.51, 35.28], [-9.45, 5.11, 35.01], [-7.99, 2.44, 34.79], [-6.31, 1.77, 34.52], [-9.26, 6.2, 33.64], [-6.14, 0.48, 33.25], [-8.99, 2.22, 33.27], [-6.67, 1.13, 31.6], [-8.14, 2.21, 31.66], [-12.21, 6.16, 31.21], [-9.3, 1.66, 30.34], [-6.24, 0.25, 30.06], [-11.33, 6.86, 29.84], [-9.65, 6.17, 29.61], [-6.04, 1.27, 28.59], [-9.37, 4.69, 28.62], [-12.18, 6.8, 28.26], [-12.17, 1.88, 46.43], [-1.71, 2.91, 46.04], [-1.56, 4.63, 46.01], [-3.13, 2.35, 45.13], [-11.88, 0.97, 44.92], [-12.33, 5.25, 44.65], [-3.49, 6.86, 44.4], [-11.65, 1.96, 43.46], [-10.49, 3.24, 43.13], [-1.54, 5.05, 43.12], [-11.01, 3.91, 41.5], [-12.47, 4.99, 41.49], [-2.83, 1.99, 41.09], [-1.88, 4.43, 40.22], [-10.62, 3.03, 39.95], [-1.96, 2.68, 39.73], [-12.06, 2.01, 39.47], [-10.44, 4.12, 38.59], [-11.89, 0.73, 38.19], [-2.95, 2.52, 38.19], [-0.68, 1.34, 36.56], [-2.14, 2.43, 36.55], [-1.66, 4.06, 36.15], [-3.33, 1.87, 35.28], [-0.29, 0.47, 35.01], [-12.56, 4.76, 34.79], [-10.89, 4.09, 34.52], [-11.88, 1.56, 33.64], [-10.72, 2.8, 33.25], [-1.77, 4.6, 33.24], [-11.26, 3.42, 31.61], [-12.71, 4.53, 31.61], [-3.07, 1.57, 31.16], [-2.07, 3.97, 30.3], [-10.93, 2.46, 30.12], [-2.24, 2.22, 29.73], [-0.57, 1.48, 29.49], [-10.75, 3.56, 28.71], [-0.21, 0.13, 28.31], [-3.18, 2.17, 28.2], [-4.97, 4.2, 46.43], [-6.29, 5.23, 46.04], [-6.14, 6.95, 46.01], [-7.71, 4.67, 45.13], [-4.68, 3.29, 44.92], [-3.18, 0.6, 44.65], [-6.11, 2.21, 44.4], [-4.46, 4.28, 43.46], [-3.3, 5.56, 43.13], [-4.16, 0.41, 43.12], [-3.81, 6.23, 41.5], [-3.31, 0.35, 41.49], [-7.41, 4.31, 41.09], [-6.46, 6.75, 40.22], [-3.43, 5.36, 39.95], [-6.54, 5.0, 39.73], [-4.87, 4.33, 39.47], [-3.24, 6.44, 38.59], [-4.69, 3.05, 38.19], [-7.52, 4.84, 38.19], [-5.26, 3.66, 36.56], [-6.72, 4.75, 36.55], [-6.24, 6.38, 36.15], [-7.91, 4.19, 35.28], [-4.87, 2.79, 35.01], [-3.41, 0.12, 34.79], [-3.7, 6.41, 34.52], [-4.69, 3.88, 33.64], [-3.52, 5.12, 33.25], [-6.34, 6.94, 33.23], [-4.01, 5.83, 31.63], [-5.49, 6.91, 31.61], [-7.61, 3.87, 31.48], [-6.66, 6.29, 30.34], [-3.64, 4.87, 30.13], [-6.75, 4.48, 30.06], [-5.07, 3.8, 29.83], [-3.47, 5.89, 28.65], [-4.88, 2.63, 28.45], [-7.7, 4.15, 28.59]], "relaxed_positions_A": [[-5.89, 5.97, 7.33], [-3.93, 4.84, 7.91], [-5.88, 2.83, 8.34], [-3.93, 1.05, 8.47], [-7.85, 6.9, 9.12], [-3.92, 4.35, 10.19], [-5.89, 3.18, 10.81], [-3.93, 1.31, 11.02], [-3.92, 6.43, 11.4], [-5.88, 5.31, 12.04], [-5.89, 2.65, 13.14], [-3.92, 1.53, 13.8], [-3.92, 6.63, 14.06], [-5.89, 4.78, 14.33], [-3.92, 3.65, 14.99], [-3.92, 0.99, 16.1], [-3.92, 6.83, 16.77], [-5.89, 4.98, 17.03], [-3.92, 3.12, 17.29], [-5.89, 1.99, 17.96], [-3.92, 6.3, 19.07], [-5.89, 5.17, 19.74], [-3.92, 3.32, 20.0], [-5.89, 1.46, 20.26], [-3.92, 0.34, 20.93], [-5.9, 4.64, 22.07], [-3.9, 3.53, 22.69], [-5.99, 1.68, 23.04], [-5.84, 6.76, 23.23], [-3.85, 5.65, 23.9], [-4.02, 2.9, 24.9], [-5.92, 1.61, 25.49], [-8.19, 0.41, 25.65], [-3.9, 5.1, 26.18], [-5.52, 3.45, 27.04], [-1.96, 5.97, 7.33], [-11.78, 4.84, 7.91], [-1.96, 2.83, 8.34], [-11.77, 1.05, 8.47], [-3.92, 6.9, 9.12], [-11.77, 4.35, 10.19], [-1.96, 3.18, 10.81], [-11.77, 1.31, 11.02], [-11.77, 6.43, 11.4], [-1.96, 5.31, 12.04], [-1.96, 2.65, 13.14], [-11.77, 1.53, 13.8], [-11.77, 6.63, 14.06], [-1.96, 4.78, 14.33], [-11.77, 3.65, 14.99], [-11.77, 0.99, 16.1], [-11.77, 6.83, 16.77], [-1.96, 4.98, 17.03], [-11.77, 3.12, 17.29], [-1.96, 1.99, 17.96], [-11.77, 6.3, 19.07], [-1.96, 5.17, 19.74], [-11.77, 3.32, 20.0], [-1.96, 1.46, 20.26], [-11.77, 0.34, 20.93], [-1.93, 4.65, 22.03], [-11.74, 3.48, 22.83], [-1.88, 1.68, 23.02], [-1.94, 6.82, 23.16], [-11.85, 5.63, 23.95], [-11.46, 2.86, 25.19], [-2.04, 2.01, 25.82], [-5.84, 6.91, 25.71], [-11.69, 5.29, 26.24], [-1.9, 4.23, 26.33], [-9.81, 5.97, 7.33], [-7.85, 4.84, 7.91], [-9.81, 2.83, 8.34], [-7.85, 1.05, 8.47], [-11.77, 6.9, 9.12], [-7.85, 4.35, 10.19], [-9.81, 3.18, 10.81], [-7.85, 1.31, 11.02], [-7.85, 6.43, 11.4], [-9.81, 5.31, 12.04], [-9.81, 2.65, 13.14], [-7.85, 1.53, 13.8], [-7.85, 6.63, 14.06], [-9.81, 4.78, 14.33], [-7.85, 3.65, 14.99], [-7.85, 0.99, 16.1], [-7.85, 6.83, 16.77], [-9.81, 4.98, 17.03], [-7.85, 3.12, 17.29], [-9.81, 1.99, 17.96], [-7.85, 6.3, 19.07], [-9.81, 5.17, 19.74], [-7.85, 3.32, 20.0], [-9.81, 1.46, 20.26], [-7.85, 0.34, 20.93], [-9.84, 4.65, 22.07], [-7.89, 3.56, 22.78], [-9.8, 1.66, 22.79], [-9.9, 6.8, 23.22], [-7.86, 5.73, 24.01], [-7.73, 3.1, 25.16], [-9.62, 2.07, 26.28], [-0.52, 0.26, 26.58], [-7.33, 5.07, 26.28], [-9.56, 4.63, 26.85], [-9.54, 6.52, 46.47], [-8.9, 0.58, 46.08], [-8.74, 2.3, 46.05], [-10.31, 0.02, 45.17], [-9.25, 5.6, 44.96], [-7.74, 2.92, 44.69], [-10.67, 4.53, 44.45], [-9.02, 6.6, 43.5], [-5.9, 0.91, 43.17], [-8.72, 2.72, 43.16], [-6.42, 1.58, 41.54], [-7.88, 2.67, 41.53], [-11.97, 6.62, 41.13], [-9.06, 2.11, 40.26], [-6.03, 0.71, 39.99], [-9.14, 0.36, 39.77], [-9.44, 6.65, 39.51], [-5.85, 1.8, 38.63], [-9.26, 5.36, 38.23], [-10.13, 0.19, 38.23], [-9.83, 5.98, 36.6], [-9.32, 0.1, 36.59], [-8.84, 1.74, 36.19], [-12.47, 6.51, 35.32], [-9.44, 5.11, 35.05], [-7.97, 2.44, 34.83], [-6.3, 1.77, 34.56], [-9.25, 6.19, 33.68], [-6.13, 0.48, 33.29], [-8.98, 2.21, 33.31], [-6.67, 1.1, 31.63], [-8.14, 2.18, 31.69], [-12.2, 6.13, 31.23], [-9.3, 1.63, 30.38], [-6.24, 0.22, 30.09], [-11.32, 6.83, 29.86], [-9.64, 6.15, 29.62], [-6.04, 1.25, 28.64], [-9.37, 4.64, 28.66], [-12.18, 6.79, 28.27], [-12.16, 1.88, 46.47], [-1.7, 2.9, 46.08], [-1.55, 4.62, 46.05], [-3.12, 2.35, 45.17], [-11.87, 0.96, 44.96], [-12.32, 5.24, 44.69], [-3.48, 6.85, 44.45], [-11.64, 1.96, 43.5], [-10.48, 3.23, 43.17], [-1.53, 5.04, 43.16], [-11.0, 3.9, 41.54], [-12.46, 4.99, 41.53], [-2.82, 1.98, 41.13], [-1.87, 4.43, 40.26], [-10.61, 3.03, 39.99], [-1.95, 2.68, 39.77], [-12.05, 2.01, 39.51], [-10.42, 4.12, 38.63], [-11.88, 0.72, 38.23], [-2.93, 2.51, 38.23], [-0.67, 1.34, 36.6], [-2.13, 2.42, 36.59], [-1.65, 4.06, 36.19], [-3.32, 1.86, 35.32], [-0.28, 0.47, 35.05], [-12.55, 4.76, 34.83], [-10.88, 4.09, 34.56], [-11.87, 1.55, 33.68], [-10.7, 2.8, 33.29], [-1.75, 4.59, 33.28], [-11.26, 3.39, 31.65], [-12.71, 4.5, 31.64], [-3.06, 1.55, 31.19], [-2.07, 3.94, 30.33], [-10.93, 2.42, 30.16], [-2.24, 2.19, 29.74], [-0.57, 1.45, 29.52], [-10.77, 3.55, 28.78], [-0.21, 0.1, 28.33], [-3.18, 2.12, 28.2], [-4.96, 4.2, 46.47], [-6.28, 5.22, 46.08], [-6.13, 6.94, 46.05], [-7.7, 4.67, 45.17], [-4.67, 3.28, 44.96], [-3.17, 0.6, 44.69], [-6.09, 2.21, 44.45], [-4.44, 4.28, 43.5], [-3.29, 5.55, 43.17], [-4.14, 0.4, 43.16], [-3.8, 6.22, 41.54], [-3.3, 0.35, 41.53], [-7.39, 4.3, 41.13], [-6.45, 6.75, 40.26], [-3.41, 5.35, 39.99], [-6.53, 5.0, 39.77], [-4.86, 4.33, 39.51], [-3.23, 6.44, 38.63], [-4.68, 3.04, 38.23], [-7.51, 4.84, 38.23], [-5.25, 3.66, 36.6], [-6.71, 4.74, 36.59], [-6.22, 6.38, 36.19], [-7.89, 4.19, 35.32], [-4.86, 2.79, 35.05], [-3.4, 0.11, 34.83], [-3.69, 6.41, 34.56], [-4.67, 3.87, 33.68], [-3.51, 5.12, 33.29], [-6.32, 6.94, 33.27], [-4.0, 5.81, 31.67], [-5.48, 6.89, 31.65], [-7.61, 3.85, 31.51], [-6.65, 6.26, 30.39], [-3.63, 4.85, 30.17], [-6.75, 4.45, 30.09], [-5.07, 3.77, 29.87], [-3.47, 5.86, 28.69], [-4.88, 2.61, 28.49], [-7.7, 4.11, 28.62]], "largest_force_eV_per_A": 0.044}, "run_times": ["structure search with the learned potential PET-MAD and D3 (225 atoms): 615 s on 16 vCPUs (AMD EPYC).", "r²SCAN+rVV10 potentials and edges of a bulk crystal in our DFT code, 2 runs (5 to 10 atoms): 5 to 6 s each on 16 vCPUs (AMD EPYC).", "HSE06 band edges of a bulk crystal in our DFT code, 2 runs (5 to 10 atoms): 7 to 33 s each on 16 vCPUs (AMD EPYC).", "r²SCAN+rVV10 relaxation of a slab in our DFT code, 3 runs (105 to 225 atoms): 83 to 1,062 s each on 16 vCPUs (Intel Xeon).", "r²SCAN+rVV10 single point of a slab in our DFT code, 3 runs (105 to 225 atoms): 122 to 281 s each on 16 vCPUs (Intel Xeon)."]}